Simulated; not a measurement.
{"property": "local vibrational modes of a defect", "host": "SiGe, ordered as zinc blende (the real alloy is random)", "formula": "SiGe", "defect": "B on a site of Ge paired with a vacancy of Si", "symbol": "B_Ge–v_Si", "charge": "+1", "space_group_of_the_host": "F-43m", "series": ["Local modes of B on a site of Ge paired with another defect, in SiGe, ordered as zinc blende (the real alloy is random)", "Local modes of B_Ge–v_Si in SiGe, ordered as zinc blende (the real alloy is random), by charge", "Local modes of B_Ge–v_Si(+1) across hosts"], "method": "Every value is calculated by DFT, and not measured, in the plane-wave PAW program VASP 6.6.1, and is in the meta-GGA r²SCAN unless it's under another method's name. The cell has 64 sites, on the lattice of r²SCAN in our DFT code, with a shifted 2×2×2 k-mesh, a cutoff of 500 eV and the PAW files B_GW, Ge_d and Si. Its charge has a uniform background, and its forces no correction for that. Each run began with a rough one in PBEsol, from neutral atoms, whose mismatch in charge can set off a BRMIX warning there. The form and spin that it starts from were the lowest at this charge in HSE06, in a search of many sites, shapes and spins in our DFT code, on an earlier build, in which this charge is stable for some Fermi levels. That leaves out states whose carrier spreads into the host's bands. Such a search misses a lower form in about 4% of cases. r²SCAN relaxed that start, and moved the light atom (B#1) by ±0.02 Å along three axes. The other force constants began as the perfect supercell's in r²SCAN, with guessed springs for new bonds. Those that a local mode needs were then calculated, by further moves along it, until at least 95% of it lay along calculated moves. That analysis is by our own code. To compare methods, r²SCAN, the screened hybrid HSE06 and the GGAs PBEsol and RPBE were each set to relax the defect in a cell of 64 sites with one k-point, and to move it there along the highest of those modes, up to three (only the highest of a degenerate set), allowing for a small change in their shape. All keep that one lattice. Each method's own would change its values. There is no dispersion term, spin–orbit coupling, temperature or zero-point expansion of the lattice.", "lab_check": "For modes of heavier atoms, r²SCAN passed a check against 45 measured lines in semiconductors, with none in an oxide. It found no mode for one. Its harmonic values of the rest were 2.0% off on average and 9% at worst, and its changes between defects in one host were 8% off, with the right sign in 269 of the 270 that were over 3%. HSE06 was about 2% off, and PBEsol and RPBE 3 to 4% too low. Over both H and heavier atoms, 45 isotope shifts were 4.6% off. Most of the measured lines were read in abstracts, reviews and tables, and no mode in a gap of the host's bands was among them.", "known_error": "No larger cell was tried in this host. In silicon, a cell of this size with this k-mesh mostly gave wavenumbers up to 3% lower than one of 216 sites, and another structure for H beside Pt or Ag. Harder PAW files at 950 eV changed 115 defects' modes by 0.5% on average and 7% at most. Moving every atom changed three defects' by at most 0.2%. A mode near a band's edge can count as local in one cell and not in another, and one can be missed if it's weakly localised, above all in a gap, or if it lies mostly on a displaced neighbour. Under 1,000 cm⁻¹ HSE06's values, which come from its forces, are now and then rough. ", "definitions": "A local mode here lies outside the perfect crystal's phonon bands (over 1% above their top, or in a gap and 2.5% clear of them), and has at least 30% of its kinetic energy on the light atoms and their neighbours. The defect's other atoms may have modes of their own, which are given apart, and only where they were calculated and lie over 2% above the bands. The point group is that of the atoms within about 3 Å of the defect, to 0.05 Å. Modes that it makes degenerate are given as one, at their mean, since the cell's shape and its k-points can split them, and can lower the point group too. Wavenumbers are harmonic unless they're called anharmonic, and are for each element's commonest isotope. Whether a mode shows in infrared absorption or Raman scattering isn't calculated. A light atom's force constants and own wavenumbers are with every other atom held, along its three principal axes, and aren't lines of a spectrum. Its quartiles are those of the wavenumbers among which its kinetic energy along that axis is shared once all atoms move. Inside the host's bands these are rough, since they rest mostly on the perfect crystal's force constants, and are no sharp lines. A small v is a vacancy.", "notes": ["The perfect host's force constants were calculated with the PAW file Ge_d_GW in place of Ge_d.", "In the search this charge was stable over less than 0.15 eV of Fermi levels in HSE06 and not stable in r²SCAN, so it may not occur in equilibrium."], "structure_in_r²SCAN": {"shape": "One B lies 0.56 Å from a 4-fold site of Ge, with 3 Si at 2.04 Å. A 4-fold site of Si is empty, 2.97 Å from the B.", "point_group": "C3v", "atoms_Å": {"B#1": "0.000 0.000 0.000", "Si#2": "-0.956 0.957 -1.527", "Si#3": "1.527 0.957 0.957", "Si#4": "-0.956 -1.527 0.957", "Ge#5": "3.019 2.406 -0.309", "Ge#6": "-2.445 2.445 -0.296", "Ge#7": "-2.406 -3.019 -0.309", "Ge#8": "-2.406 -0.309 -3.019", "Ge#9": "-2.445 -0.296 2.445", "Ge#10": "0.296 2.445 2.445"}, "largest_force_left_eV/Å": 0.006}, "electrons_in_r²SCAN": {"net_spin_μB": 0, "least_gap_within_one_spin_at_the_k_point_eV": 0.28, "energies_of_other_net_spins_above_it_unrelaxed_with_64_sites_and_one_k_point_eV": {"2 μB": 0.31}}, "top_of_the_host's_phonon_bands_in_r²SCAN": "416 cm⁻¹, from the force constants of a perfect cell of 216 sites.", "local_modes": [{"r²SCAN_wavenumber_cm⁻¹": 676, "degeneracy": 2, "split_in_this_cell_into_cm⁻¹": [676, 676], "lies": "63% above the host's phonon bands", "shares_of_its_kinetic_energy": {"B#1": 0.79, "Si#2": 0.07, "Si#3": 0.07, "Si#4": 0.07}, "isotopes_in_r²SCAN": [{"change": "¹⁰B in place of ¹¹B at B#1", "wavenumber_cm⁻¹": 702, "shift_cm⁻¹": 26.1}], "by_method_with_64_sites_and_one_k_point_cm⁻¹": {"r²SCAN": 675, "HSE06": 686, "PBEsol": 678, "RPBE": 688}, "methods'_range_as_%_of_their_mean": 2.0}, {"r²SCAN_wavenumber_cm⁻¹": 329, "degeneracy": "unclear, as this cell splits it from a partner, or mixes it with another mode, or its partner was missed", "lies": "in the gap between the host's phonon bands, from 244 to 345 cm⁻¹", "motion": "It's mostly a motion of other atoms, with under a tenth of its kinetic energy on B#1.", "shares_of_its_kinetic_energy": {"Si#2": 0.3, "Si#4": 0.17, "Si#3": 0.04, "Ge#6": 0.02}, "moves_for_a_longest_of_1": {"B#1": "0.07 -0.18 0.26", "Si#2": "-0.48 0.46 0.75", "Si#3": "0.19 -0.30 0.07", "Si#4": "0.44 -0.55 -0.26", "Ge#6": "0.10 -0.11 -0.09", "Ge#7": "0.01 0.03 0.04", "Ge#8": "-0.04 -0.07 -0.07", "Ge#9": "-0.07 0.07 0.08"}, "changes_of_bonds_with_those_moves": {"B#1–Si#2": 0.2, "B#1–Si#4": -0.14}, "by_method_with_64_sites_and_one_k_point_cm⁻¹": {"r²SCAN": 330, "HSE06": 336, "PBEsol": 322, "RPBE": 327}, "methods'_range_as_%_of_their_mean": 4.3}, {"r²SCAN_wavenumber_cm⁻¹": 290, "degeneracy": 1, "lies": "in the gap between the host's phonon bands, from 244 to 345 cm⁻¹", "shares_of_its_kinetic_energy": {"B#1": 0.33, "Si#3": 0.15, "Si#4": 0.13, "Si#2": 0.12, "Ge#10": 0.07, "Ge#9": 0.06, "Ge#6": 0.06}, "moves_for_a_longest_of_1": {"B#1": "-0.56 0.58 0.59", "Si#2": "-0.26 0.27 0.09", "Si#3": "-0.07 0.29 0.29", "Si#4": "-0.27 0.08 0.27", "Ge#6": "0.11 -0.11 -0.06", "Ge#9": "0.11 -0.06 -0.11", "Ge#10": "0.07 -0.12 -0.12"}, "direction_of_B#1's_move": "1° from a ⟨111⟩ direction", "isotopes_in_r²SCAN": [{"change": "¹⁰B in place of ¹¹B at B#1", "wavenumber_cm⁻¹": 294, "shift_cm⁻¹": 4.2}], "by_method_with_64_sites_and_one_k_point_cm⁻¹": {"r²SCAN": 286, "HSE06": 291, "PBEsol": 271, "RPBE": 280}, "methods'_range_as_%_of_their_mean": 7.0}, {"r²SCAN_wavenumber_cm⁻¹": 274, "degeneracy": 2, "split_in_this_cell_into_cm⁻¹": [274, 274], "lies": "in the gap between the host's phonon bands, from 244 to 345 cm⁻¹", "shares_of_its_kinetic_energy": {"Si#2": 0.16, "Si#4": 0.16, "Si#3": 0.15, "B#1": 0.11, "Ge#5": 0.04, "Ge#6": 0.04, "Ge#7": 0.04, "Ge#8": 0.04, "Ge#9": 0.03, "Ge#10": 0.03}, "isotopes_in_r²SCAN": [{"change": "¹⁰B in place of ¹¹B at B#1", "wavenumber_cm⁻¹": 276, "shift_cm⁻¹": 1.4}]}], "light_atoms_in_r²SCAN": [{"atom": "B#1", "neighbours_Å": {"Si#2": 2.04, "Si#4": 2.04, "Si#3": 2.04}, "principal_axes": [{"axis": "-0.08 -0.75 0.66", "force_constant_eV/Å²": 15.2, "own_wavenumber_cm⁻¹": 612, "quartiles_cm⁻¹": [680, 680, 680]}, {"axis": "0.81 0.33 0.48", "force_constant_eV/Å²": 15.2, "own_wavenumber_cm⁻¹": 612, "quartiles_cm⁻¹": [680, 680, 680]}, {"axis": "-0.58 0.58 0.58", "force_constant_eV/Å²": 5.27, "own_wavenumber_cm⁻¹": 361, "quartiles_cm⁻¹": [290, 390, 410]}]}], "bonds_by_method_with_64_sites_and_one_k_point_Å": {"mean from B#1 to Si#2, Si#4 and Si#3": {"r²SCAN": 2.035, "HSE06": 2.038, "PBEsol": 2.025, "RPBE": 2.023}}, "host_crystal": {"primitive_cell_Å": ["2.7734 -2.7734 0.0000", "-2.7734 0.0000 -2.7734", "2.7734 2.7734 0.0000"], "supercell_matrices": {"64 sites": [[2, 4, 2], [2, 0, 2], [2, 0, -2]]}}, "run_times": ["r²SCAN relaxation, force constants and local modes, in VASP, in the small cell, on a 2×2×2 k-mesh (63 atoms): 4,700 s on 32 vCPUs (AMD EPYC).", "r²SCAN relaxation and displacements, in VASP, in the small cell (63 atoms): 1,021 s on 16 vCPUs (AMD EPYC).", "HSE06 relaxation and displacements, in VASP, in the small cell (63 atoms): 1,435 s on 32 vCPUs (AMD EPYC).", "PBEsol relaxation and displacements, in VASP, in the small cell (63 atoms): 367 s on 16 vCPUs (Intel Xeon).", "RPBE relaxation and displacements, in VASP, in the small cell (63 atoms): 484 s on 16 vCPUs (AMD EPYC).", "r²SCAN single point at another spin, in VASP, in the small cell (63 atoms): 135 s on 16 vCPUs (AMD EPYC)."]}